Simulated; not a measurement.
{"material": "Pm-3m NdHg(100) on I4/mmm CaO₂(001)", "family": "metals on semiconductors and insulators", "design": {"substrate": "CaO2", "film": "NdHg", "fit": 1}, "method": "One abrupt interface between two stoichiometric slabs in vacuum, at 0 K, with the film strained to the substrate. Indices are on the axes of each space group's standard setting. Each crystal was relaxed beforehand in r²SCAN+rVV10 in VASP. The learned potential PET-MAD ranked its faces and endings, and with D3 chose the arrangement, and but for magnetic metals and some other magnets set the film's thinning and inner displacements and each slab's far face, which DFT holds as they are. r²SCAN+rVV10 in our DFT code (PAW, 480 eV, dipole correction) relaxed up to 6 Å on each side of the interface, and the same atoms of each slab alone, for up to three pairs of endings. The values are those of the pair with the highest work of separation less the cost of its two cuts, which is the potential's less what the bare slabs gain in DFT. Band edges are those of the unstrained bulk crystals in HSE06, plus any spin–orbit shift from r²SCAN in VASP, lined up by the atoms' potentials in each slab's middle, and followed to the interface along any field there.", "check_against_measurements": {"summary": "The barriers were compared with published measurements on 249 pairs, whatever face was measured and with a pair's two barriers related by its measured gap, and were 0.45 eV off for electrons and 0.53 for holes (root mean square), with the largest misses on wide gaps. Their differences between two substrates under one metal beat predicting none, though for electrons only narrowly without the gaps of over 5 eV, but those between two metals on one substrate didn't: they were 0.44 eV off against 0.38, though 70% of those measured at 0.2 eV or more had the right sign. The works were compared with those of 62 pairs, mostly from liquid drops on ceramics or glass and then raised by 28% (the median by which the solid metals' calculated surface energies exceed their liquids' measured surface tensions), and were 0.76 J/m² too high on average, most of all on nitrides, SiC and diamond, and their differences were worse than predicting none (1.04 against 0.54 J/m²). The dipole is unchecked. Where two metals' barriers were calculated to differ by 0.65 eV or more, the measured difference was typically a third of that, so a ranking of metals is the calculation's, and may not hold in real contacts. The 25 electron barriers that were calculated at 0.6 eV or less, with 1.5 eV or more for holes, were 0.5 eV too low on average. About a fifth of the library was added after this comparison: most of its magnets, ordered alloys and semimetals, every crystal of over 24 atoms, and those with Pr, Nd or a noble gas. Eleven electron barriers with those metals, seven of them Cr's, were then 0.77 eV off, or 0.43 without Cr on BN, which was 2.2 eV too low. Three more were stopped unfinished.", "properties": {"electron barrier": {"bar": "missed, with an error in a change of substrate of 0.63 eV, against a bar of 0.40 and 1.31 for predicting no change", "least_change_taken_as_resolved": "0.65 eV"}, "hole barrier": {"bar": "missed, with an error in a change of substrate of 0.80 eV, against a bar of 0.40 and 1.71 for predicting no change", "least_change_taken_as_resolved": "0.8 eV"}}, "failed": {"a barrier's change between two metals on one substrate": "an error of 0.44 eV, against a bar of 0.40 and 0.38 for predicting no change", "work of separation": "an error in a change of 1.04 J/m², against a bar of 0.45 and 0.54 for predicting no change"}}, "known_limit": "Against measurements of liquid metals on crystals with a gap, this method's works of separation did worse than predicting no change. They are those of ideal, clean faces, and can be many times the measured ones, above all on diamond, SiC and nitrides. Our DFT code often warns that a k-mesh, which is shifted off Γ, lacks the crystal's symmetry. For 107 bulk crystals with that warning, the HSE06 gaps were within 0.1 eV of VASP's. Its effect on the slabs is untested.", "warnings": ["The 4f electrons of Nd are held in the core, as for a trivalent atom, by pslibrary's PAW files with an added f projector that was set by agreement with VASP.", "Nothing tests how far the two crystals would react in time, or whether this interface could be grown. Other faces, endings or oxygen contents can give very different values."], "caution": "Some of these results are doubtful; see the notes after them.", "substrate": {"formula": "CaO2", "space_group": "I4/mmm", "lattice_lengths_A": [3.273, 3.273, 6.634], "face": "(001)", "cells_in_the_ending": 1, "outer_planes_before_relaxing": "O, Ca at 0.8 Å, O at 1.5 Å", "on_the_relaxed_bare_face": "each element's outermost atom lies at a depth of 0.0 Å for O and 0.8 Å for Ca", "hse06_gap_eV": 5.11, "r2scan_rvv10_gap_without_spin_orbit_coupling_eV": 3.51, "spin_orbit_coupling_included": false, "bare_ionisation_energy_eV": 6.45, "bare_electron_affinity_eV": 1.34}, "film": {"formula": "NdHg", "space_group": "Pm-3m", "lattice_lengths_A": [3.8, 3.8, 3.8], "face": "(100)", "cells_in_the_ending": 1, "outer_planes_before_relaxing": "Nd, Hg at 1.9 Å", "on_the_relaxed_bare_face": "each element's outermost atom lies at a depth of 0.0 Å for Nd and 1.8 Å for Hg", "note": "The lattice lengths are the unstrained crystal's, and the bare levels the strained film's.", "bare_work_function_eV": 3.36}, "fit": "4 cells of NdHg(100) on 5 of CaO₂(001), with [001] along [120], in 53.6 Å² and 122 atoms; the film is strained by −3.7% and −3.7% in the plane and +6.8% along its normal", "values": {"electron_barrier_eV": 1.21, "hole_barrier_eV": 3.9, "work_of_separation_J_per_m2": 9.45, "shortest_distance_across_A": 2.21, "interface_dipole_eV": 0.82}, "standard_errors": {}, "definitions": {"electron_barrier_eV": "The substrate's conduction edge less the Fermi level.", "hole_barrier_eV": "The Fermi level less the substrate's valence edge.", "work_of_separation_J_per_m2": "The energy to part the interface into two relaxed slabs, with the film still strained.", "shortest_distance_across_A": "The shortest distance between an atom of the substrate and one of the film.", "interface_dipole_eV": "How far joining raises the film's levels against the substrate's, from where a common vacuum level puts them."}, "search": ["the learned potential PET-MAD, with D3's dispersion, relaxed 32 placings of 2 pairs of endings, and has a work of separation of 9.83 J/m² for this one", "CaO₂ ends, before relaxing and in one cell of its face, in O, Ca at 0.8 Å, O at 1.5 Å", "NdHg ends, before relaxing and in one cell of its face, in Nd, Hg at 1.9 Å", "the potential has no spin, and was given La in place of Nd"], "other_endings": [], "bonding": "shortest distance across 2.21 Å (Nd–O, the film's atom first); contacts within 1.17 times their covalent radii and 0.7 Å of both atoms' shortest: Nd–O 37.3 per nm² at 2.21–2.54 Å", "structure": {"cell_A": [[3.273, 6.546, 0.0], [-6.546, 3.273, 0.0], [0.0, 0.0, 50.4]], "symbols": "O Ca O O Ca O O Ca O O Ca O O Ca O O Ca O O Ca O O Ca O O Ca O O Ca O O Ca O O Ca O O Ca O O Ca O O Ca O O Ca O O Ca O O Ca O O Ca O O Ca O O Ca O O Ca O O Ca O O Ca O O Ca O O Ca O O Ca O O Ca O O Ca O O Ca O Hg Nd Hg Nd Hg Nd Hg Nd Hg Nd Hg Nd Hg Nd Hg Nd Hg Nd Hg Nd Hg Nd Hg Nd Hg Nd Hg Nd Hg Nd Hg Nd", "substrate_atoms": 90, "positions_from_the_learned_potential_A": [[-3.28, 3.26, 7.65], [-1.64, 4.9, 8.47], [-3.27, 3.27, 9.15], [-1.65, 4.91, 11.01], [-3.28, 3.27, 11.77], [-1.64, 4.91, 12.5], [-3.27, 3.27, 14.32], [-1.64, 4.91, 15.07], [-3.27, 3.27, 15.82], [-1.64, 4.91, 17.64], [-3.27, 3.27, 18.39], [-1.64, 4.91, 19.14], [-3.27, 3.27, 20.95], [-1.62, 4.9, 21.49], [-3.25, 3.29, 22.46], [-1.58, 4.85, 25.12], [-3.27, 3.27, 24.86], [-3.1, 6.46, 27.08], [-3.28, 6.54, 7.65], [-1.64, 8.18, 8.47], [-3.27, 6.54, 9.15], [-1.65, 8.19, 11.01], [-3.28, 6.55, 11.77], [-1.64, 8.18, 12.5], [-3.27, 6.55, 14.32], [-1.64, 8.18, 15.07], [-3.27, 6.55, 15.82], [-1.64, 8.18, 17.64], [-3.27, 6.55, 18.39], [-1.64, 8.18, 19.14], [-3.27, 6.55, 20.95], [-1.65, 8.19, 21.5], [-3.18, 6.48, 22.44], [-1.69, 8.24, 25.12], [-3.25, 6.57, 24.76], [-6.45, 3.45, 27.08], [-3.28, 9.81, 7.65], [-4.91, 4.9, 8.47], [-3.27, 9.81, 9.15], [-4.92, 4.91, 11.01], [3.26, 6.55, 11.77], [-4.91, 4.91, 12.5], [0.0, 0.0, 14.32], [-4.91, 4.91, 15.07], [0.0, 0.0, 15.82], [-4.91, 4.91, 17.64], [0.0, 0.0, 18.39], [-4.91, 4.91, 19.14], [0.0, 0.0, 20.95], [-4.9, 4.93, 21.5], [-6.45, 3.33, 22.44], [-4.85, 4.96, 25.12], [-0.02, 0.02, 24.76], [-0.09, 3.09, 27.08], [-0.0, 3.26, 7.65], [1.63, 4.9, 8.47], [-0.0, 3.27, 9.15], [1.62, 4.91, 11.01], [-0.01, 3.27, 11.77], [1.64, 4.91, 12.5], [0.0, 3.27, 14.32], [1.64, 4.91, 15.07], [0.0, 3.27, 15.82], [1.64, 4.91, 17.64], [0.0, 3.27, 18.39], [1.64, 4.91, 19.14], [0.0, 3.27, 20.95], [1.64, 4.91, 22.02], [-0.05, 3.21, 22.44], [1.64, 4.91, 24.34], [0.02, 3.25, 24.76], [-0.18, 6.64, 27.08], [-0.0, 6.54, 7.65], [-1.64, 1.63, 8.47], [-0.0, 6.54, 9.15], [-1.65, 1.64, 11.01], [-0.01, 6.55, 11.77], [-1.64, 1.64, 12.5], [0.0, 6.55, 14.32], [-1.64, 1.64, 15.07], [0.0, 6.55, 15.82], [-1.64, 1.64, 17.64], [0.0, 6.55, 18.39], [-1.64, 1.64, 19.14], [0.0, 6.55, 20.95], [-1.64, 1.62, 21.5], [-0.03, 6.63, 22.44], [-1.69, 1.58, 25.12], [-0.02, 6.52, 24.76], [-3.27, 3.27, 27.32], [-3.32, 3.25, 42.75], [-2.5, 8.98, 40.8], [-3.32, 3.26, 38.71], [-2.51, 8.99, 36.57], [-3.32, 3.26, 34.54], [-2.5, 8.99, 32.35], [-3.3, 3.27, 30.41], [-1.91, 8.27, 27.55], [-1.68, 6.53, 42.75], [-4.14, 5.71, 40.8], [-1.68, 6.54, 38.71], [-4.14, 5.72, 36.57], [-1.69, 6.53, 34.54], [-4.15, 5.72, 32.36], [-1.72, 6.52, 30.5], [-4.82, 5.18, 27.56], [-0.05, 1.62, 42.75], [0.77, 7.35, 40.8], [-0.05, 1.63, 38.71], [0.77, 7.35, 36.57], [-0.05, 1.62, 34.54], [0.75, 7.34, 32.35], [-0.06, 1.62, 30.5], [-1.73, 1.36, 27.55], [1.59, 4.89, 42.75], [-0.87, 4.07, 40.8], [1.59, 4.9, 38.71], [-0.87, 4.08, 36.57], [1.58, 4.9, 34.54], [-0.85, 4.08, 32.37], [1.59, 4.89, 30.35], [-1.36, 4.82, 27.55]], "relaxed_positions_A": [[-3.28, 3.26, 7.65], [-1.64, 4.9, 8.47], [-3.27, 3.27, 9.15], [-1.65, 4.91, 11.01], [-3.28, 3.27, 11.77], [-1.64, 4.91, 12.5], [-3.27, 3.27, 14.32], [-1.64, 4.91, 15.07], [-3.27, 3.27, 15.82], [-1.64, 4.91, 17.64], [-3.27, 3.27, 18.39], [-1.64, 4.91, 19.14], [-3.27, 3.27, 20.95], [-1.61, 4.9, 21.61], [-3.27, 3.27, 22.45], [-1.6, 4.87, 25.04], [-3.27, 3.27, 24.93], [-3.11, 6.43, 27.08], [-3.28, 6.54, 7.65], [-1.64, 8.18, 8.47], [-3.27, 6.54, 9.15], [-1.65, 8.19, 11.01], [-3.28, 6.55, 11.77], [-1.64, 8.18, 12.5], [-3.27, 6.55, 14.32], [-1.64, 8.18, 15.07], [-3.27, 6.55, 15.82], [-1.64, 8.18, 17.64], [-3.27, 6.55, 18.39], [-1.64, 8.18, 19.14], [-3.27, 6.55, 20.95], [-1.66, 8.19, 21.61], [-3.2, 6.48, 22.44], [-1.68, 8.22, 25.04], [-3.25, 6.55, 24.82], [-6.43, 3.44, 27.08], [-3.28, 9.81, 7.65], [-4.91, 4.9, 8.47], [-3.27, 9.81, 9.15], [-4.92, 4.91, 11.01], [3.26, 6.55, 11.77], [-4.91, 4.91, 12.5], [0.0, 0.0, 14.32], [-4.91, 4.91, 15.07], [0.0, 0.0, 15.82], [-4.91, 4.91, 17.64], [0.0, 0.0, 18.39], [-4.91, 4.91, 19.14], [0.0, 0.0, 20.95], [-4.9, 4.93, 21.62], [-6.47, 3.34, 22.44], [-4.87, 4.95, 25.04], [-0.01, 0.02, 24.82], [-0.11, 3.1, 27.08], [-0.0, 3.26, 7.65], [1.63, 4.9, 8.47], [-0.0, 3.27, 9.15], [1.62, 4.91, 11.01], [-0.01, 3.27, 11.77], [1.64, 4.91, 12.5], [0.0, 3.27, 14.32], [1.64, 4.91, 15.07], [0.0, 3.27, 15.82], [1.64, 4.91, 17.64], [0.0, 3.27, 18.39], [1.64, 4.91, 19.14], [0.0, 3.27, 20.95], [1.64, 4.91, 22.12], [-0.06, 3.21, 22.44], [1.64, 4.91, 24.32], [0.01, 3.25, 24.82], [-0.17, 6.66, 27.08], [-0.0, 6.54, 7.65], [-1.64, 1.63, 8.47], [-0.0, 6.54, 9.15], [-1.65, 1.64, 11.01], [-0.01, 6.55, 11.77], [-1.64, 1.64, 12.5], [0.0, 6.55, 14.32], [-1.64, 1.64, 15.07], [0.0, 6.55, 15.82], [-1.64, 1.64, 17.64], [0.0, 6.55, 18.39], [-1.64, 1.64, 19.14], [0.0, 6.55, 20.95], [-1.65, 1.61, 21.62], [-0.06, 6.61, 22.44], [-1.67, 1.6, 25.04], [-0.02, 6.54, 24.82], [-3.27, 3.27, 27.28], [-3.31, 3.26, 42.43], [-2.49, 8.99, 40.48], [-3.31, 3.26, 38.38], [-2.49, 8.99, 36.24], [-3.31, 3.26, 34.21], [-2.5, 9.0, 32.2], [-3.31, 3.27, 30.35], [-1.89, 8.24, 27.56], [-1.67, 6.53, 42.43], [-4.13, 5.71, 40.48], [-1.67, 6.54, 38.38], [-4.13, 5.72, 36.24], [-1.68, 6.54, 34.21], [-4.12, 5.72, 32.21], [-1.68, 6.53, 30.45], [-4.85, 5.16, 27.57], [-0.04, 1.62, 42.43], [0.78, 7.35, 40.48], [-0.03, 1.63, 38.38], [0.78, 7.35, 36.24], [-0.04, 1.63, 34.21], [0.77, 7.35, 32.2], [-0.03, 1.63, 30.45], [-1.7, 1.38, 27.56], [1.6, 4.89, 42.43], [-0.85, 4.08, 40.48], [1.6, 4.9, 38.38], [-0.86, 4.08, 36.24], [1.6, 4.9, 34.21], [-0.85, 4.07, 32.21], [1.6, 4.89, 30.29], [-1.38, 4.84, 27.56]], "largest_force_eV_per_A": 0.051}, "notes_on_the_results": {"warnings": ["The joined cell has rearranged, moving an atom of O in CaO₂ by 2.8 Å, and another search could end elsewhere.", "The crystals have begun to react or mix, and the values include that. These atoms have lost at least half of their shortest bonds to their own crystal, and are bonded to the other: 9 O of CaO₂ (from O to Nd)."]}, "run_times": ["structure search with the learned potential PET-MAD and D3 (122 atoms): 288 s on 16 vCPUs (Intel Xeon).", "r²SCAN+rVV10 potentials and edges of a bulk crystal in our DFT code (3 atoms): 4 s on 16 vCPUs (AMD EPYC).", "HSE06 band edges of a bulk crystal in our DFT code (3 atoms): 6 s on 16 vCPUs (AMD EPYC).", "r²SCAN+rVV10 relaxation of a slab in our DFT code, 2 runs (90 to 122 atoms): 48 to 206 s each on 16 vCPUs (Intel Xeon).", "r²SCAN+rVV10 single point of a slab in our DFT code, 2 runs (90 to 122 atoms): 105 to 314 s each on 16 vCPUs (Intel Xeon).", "r²SCAN+rVV10 relaxation of a slab in our DFT code (32 atoms): 69 s on 16 vCPUs (AMD EPYC).", "r²SCAN+rVV10 single point of a slab in our DFT code (32 atoms): 131 s on 16 vCPUs (Intel Xeon)."]}